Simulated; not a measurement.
{"series": "The wires of Os (hcp) along [0001]", "what_changes": "the diameter, and with it the cross-section's shape and any surplus element", "about": "These values are gathered from the members' own records, and the series may have further members that aren't given here. A pair of members is compared in the methods that have both. The methods disagree on it if two put it in opposite orders, each by more than any stated margin, and it's otherwise too close to tell if one is within that margin. Signs are counted likewise. A percentage is null where the mean size is within the margin. Agreement between methods doesn't show that they're right.", "quantities": [{"quantity": "the ballistic conductance per area along [0001], in 1/(fΩ m²)", "methods_and_checks": [{"for": ["0.46 nm, of Os5", "1.24 nm, of Os37", "1.50 nm, of Os54"], "about": "Plane-wave DFT in VASP, for perfect, free-standing cuts through the crystal, relaxed in r²SCAN in their shortest repeat, and scaled to each other method's lattice. Sizes are nominal. The ballistic conductance counts the open channels at 300 K, and isn't a resistivity. It hasn't been checked against measurements."}, {"for": ["0.64 nm, of Os10", "0.73 nm, of Os13", "1.00 nm, of Os24"], "about": "Plane-wave DFT in VASP, for perfect, free-standing cuts through the crystal, relaxed in r²SCAN in their shortest repeat, and scaled to each other method's lattice. PBEsol+SOC has spin–orbit coupling. Sizes are nominal. The ballistic conductance counts the open channels at 300 K, and isn't a resistivity. It hasn't been checked against measurements."}], "members": [{"member": "0.46 nm, of Os5", "note": "The density hadn't fully settled in the relaxation's last step, so the structure and the moments that are listed with it are less sure. It has moments in r²SCAN, unlike the bulk in these runs. r²SCAN tends to overestimate a metal's moments, so they may be too large or spurious. The methods differ by over half on the largest moment, which is part of their spread. In r²SCAN a start from larger moments didn't settle or gave no result.", "r²SCAN": 1.9, "PBEsol": 2.28, "RPBE": 1.89}, {"member": "0.64 nm, of Os10", "note": "It has moments in r²SCAN, unlike the bulk in these runs. r²SCAN tends to overestimate a metal's moments, so they may be too large or spurious. The methods differ by over half on the largest moment, which is part of their spread. PBEsol's state has some spin, which PBEsol+SOC leaves out, so their difference needn't have the size, or even the sign, of spin–orbit coupling's own effect.", "r²SCAN": 1.38, "PBEsol": 1.39, "RPBE": 1.33, "PBEsol+SOC": 1.19}, {"member": "0.73 nm, of Os13", "note": "It has moments in r²SCAN, unlike the bulk in these runs. r²SCAN tends to overestimate a metal's moments, so they may be too large or spurious. The methods differ by over half on the largest moment, which is part of their spread. In r²SCAN a start from larger moments didn't settle or gave no result.", "r²SCAN": 1.01, "PBEsol": 1.74, "RPBE": 1.66, "PBEsol+SOC": 1.19}, {"member": "1.00 nm, of Os24", "note": "It has moments in r²SCAN, unlike the bulk in these runs. r²SCAN tends to overestimate a metal's moments, so they may be too large or spurious. The methods differ by over half on the largest moment, which is part of their spread.", "r²SCAN": 0.956, "PBEsol": 1.04, "RPBE": 1.02, "PBEsol+SOC": 0.965}, {"member": "1.24 nm, of Os37", "note": "It has moments in r²SCAN, unlike the bulk in these runs. r²SCAN tends to overestimate a metal's moments, so they may be too large or spurious. The methods differ by over half on the largest moment, which is part of their spread.", "r²SCAN": 0.63, "PBEsol": 0.865, "RPBE": 0.798}, {"member": "1.50 nm, of Os54", "note": "It has moments in r²SCAN, unlike the bulk in these runs. r²SCAN tends to overestimate a metal's moments, so they may be too large or spurious. The methods differ by over half on the largest moment, which is part of their spread.", "r²SCAN": 0.785, "PBEsol": 0.962, "RPBE": 0.902}], "agreement": {"margin": 0.04, "all methods": {"on_each_member's_sign": {"agree": 6, "disagree": 0}, "on_each_pair's_order": {"agree": 14, "disagree": 1}}, "PBEsol against r²SCAN": {"on_each_member's_sign": {"agree": 6, "disagree": 0}, "on_each_pair's_order": {"agree": 14, "disagree": 1}, "mean_difference": 0.269, "mean_absolute_difference_as_percent_of_the_mean_size": 24.3, "mean_absolute_difference_in_changes_between_members_as_percent_of_their_mean_size": 55.5}, "RPBE against r²SCAN": {"on_each_member's_sign": {"agree": 6, "disagree": 0}, "on_each_pair's_order": {"agree": 14, "disagree": 1}, "mean_difference": 0.157, "mean_absolute_difference_as_percent_of_the_mean_size": 15.9, "mean_absolute_difference_in_changes_between_members_as_percent_of_their_mean_size": 49.9}, "PBEsol+SOC against r²SCAN": {"on_each_member's_sign": {"agree": 3, "disagree": 0}, "on_each_pair's_order": {"agree": 2, "disagree": 0, "too_close_to_tell": 1}, "mean_difference": -0.000333, "mean_absolute_difference_as_percent_of_the_mean_size": 11.3, "mean_absolute_difference_in_changes_between_members_as_percent_of_their_mean_size": 87.3}}}, {"quantity": "the excess energy over the bulk and any surplus element, for the nominal surface, in J/m²", "methods_and_checks": [{"for": ["0.46 nm, of Os5", "1.24 nm, of Os37", "1.50 nm, of Os54"], "about": "Plane-wave DFT in VASP, for perfect, free-standing cuts through the crystal, relaxed in r²SCAN in their shortest repeat, and scaled to each other method's lattice. Sizes are nominal. The ballistic conductance counts the open channels at 300 K, and isn't a resistivity. It hasn't been checked against measurements."}, {"for": ["0.64 nm, of Os10", "0.73 nm, of Os13", "1.00 nm, of Os24"], "about": "Plane-wave DFT in VASP, for perfect, free-standing cuts through the crystal, relaxed in r²SCAN in their shortest repeat, and scaled to each other method's lattice. PBEsol+SOC has spin–orbit coupling. Sizes are nominal. The ballistic conductance counts the open channels at 300 K, and isn't a resistivity. It hasn't been checked against measurements."}], "members": [{"member": "0.46 nm, of Os5", "note": "The density hadn't fully settled in the relaxation's last step, so the structure and the moments that are listed with it are less sure. It has moments in r²SCAN, unlike the bulk in these runs. r²SCAN tends to overestimate a metal's moments, so they may be too large or spurious. The methods differ by over half on the largest moment, which is part of their spread. In r²SCAN a start from larger moments didn't settle or gave no result.", "r²SCAN": 3.91, "PBEsol": 4.19, "RPBE": 3.4}, {"member": "0.64 nm, of Os10", "note": "It has moments in r²SCAN, unlike the bulk in these runs. r²SCAN tends to overestimate a metal's moments, so they may be too large or spurious. The methods differ by over half on the largest moment, which is part of their spread. PBEsol's state has some spin, which PBEsol+SOC leaves out, so their difference needn't have the size, or even the sign, of spin–orbit coupling's own effect.", "r²SCAN": 4.13, "PBEsol": 4.39, "RPBE": 3.6}, {"member": "0.73 nm, of Os13", "note": "It has moments in r²SCAN, unlike the bulk in these runs. r²SCAN tends to overestimate a metal's moments, so they may be too large or spurious. The methods differ by over half on the largest moment, which is part of their spread. In r²SCAN a start from larger moments didn't settle or gave no result.", "r²SCAN": 4.21, "PBEsol": 4.44, "RPBE": 3.67}, {"member": "1.00 nm, of Os24", "note": "It has moments in r²SCAN, unlike the bulk in these runs. r²SCAN tends to overestimate a metal's moments, so they may be too large or spurious. The methods differ by over half on the largest moment, which is part of their spread.", "r²SCAN": 4.2, "PBEsol": 4.4, "RPBE": 3.65}, {"member": "1.24 nm, of Os37", "note": "It has moments in r²SCAN, unlike the bulk in these runs. r²SCAN tends to overestimate a metal's moments, so they may be too large or spurious. The methods differ by over half on the largest moment, which is part of their spread.", "r²SCAN": 4.13, "PBEsol": 4.35, "RPBE": 3.62}, {"member": "1.50 nm, of Os54", "note": "It has moments in r²SCAN, unlike the bulk in these runs. r²SCAN tends to overestimate a metal's moments, so they may be too large or spurious. The methods differ by over half on the largest moment, which is part of their spread.", "r²SCAN": 4.07, "PBEsol": 4.31, "RPBE": 3.58}], "agreement": {"margin": 0.03, "all methods": {"on_each_member's_sign": {"agree": 6, "disagree": 0}, "on_each_pair's_order": {"agree": 10, "disagree": 0, "too_close_to_tell": 5}}, "PBEsol against r²SCAN": {"on_each_member's_sign": {"agree": 6, "disagree": 0}, "on_each_pair's_order": {"agree": 12, "disagree": 0, "too_close_to_tell": 3}, "mean_difference": 0.238, "mean_absolute_difference_as_percent_of_the_mean_size": 5.8, "mean_absolute_difference_in_changes_between_members_as_percent_of_their_mean_size": 28.0}, "RPBE against r²SCAN": {"on_each_member's_sign": {"agree": 6, "disagree": 0}, "on_each_pair's_order": {"agree": 11, "disagree": 0, "too_close_to_tell": 4}, "mean_difference": -0.522, "mean_absolute_difference_as_percent_of_the_mean_size": 12.7, "mean_absolute_difference_in_changes_between_members_as_percent_of_their_mean_size": 21.7}}}]}